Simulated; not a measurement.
{"property": "nucleation of a metal on a surface: a small cluster, flat against heaped", "metal": "Sn", "atoms": 5, "substrate": "Pt(111)", "series": ["Sn clusters on Pt(111), by the number of atoms", "Clusters of 5 atoms on Pt(111), by the metal", "Clusters of 5 Sn atoms, by the substrate"], "slab": "The slab was cut from the bulk crystal, and its lowest 32 atoms are held. Its cell has 64 atoms.", "method": "Plane-wave PAW DFT, with a dipole correction, a 3×3 k-mesh and 0.15 eV of Gaussian smearing, from which the energies are extrapolated to none. r²SCAN+rVV10 (cutoff 570 eV) chose the structures. RPBE (420 eV) and PBEsol (420 eV) relaxed those again wherever they give a value, with no wider search. Each of these has its own lattice constant. In the DFT code each final energy had a search for lower electronic states with collinear spins, which doesn't try every magnetic order. There is no spin–orbit, zero-point or thermal term, and no vibrations were calculated. The free atom is in each method's lowest state, which needn't be the real atom's.", "search": "The learned potentials PET-MAD-S v1.6.0 and PET-OMat-S v1.0.0 (with D3) relaxed 220 random, grown and altered starts, and any that split or came within 4.3 Å of its periodic image was dropped. r²SCAN+rVV10 at 450 eV on a 2×2 k-mesh shifted off Γ began to relax 12 of their low structures, and went on with 7, of which 6 had the full settings. A potential also chose some of the relaxations' steps, but every structure here ends on DFT's own forces (at most 0.06 eV/Å, or 0.08 in the other relaxed methods).", "definitions": "A cluster is heaped if an atom sits on top of others, or stands over 1.2 Å above one and clearly further from the slab, so an upright one counts. Any other is called flat, and can be tilted, puckered or even three-dimensional. Either may be a saddle. One under which a bond of the slab has parted counts apart, as reacted. Reactions, alloying and defects weren't searched for. But for their difference, the energies are of the lower of flat and heaped, and a positive binding is a gain.", "known_errors": "This method missed our own marks against measurements. In r²SCAN+rVV10, dimers' binding on metals had a median error of 47% (0.09 eV; always guessing the measured median gives 34%), too strong in 6 of 14, with the right sign in 10 of 11 changes over 0.1 eV. Lone atoms' binding, nearly all on metals, had a median error of 26% (0.53 eV; always guessing the measured median gives 15%), too strong in 21 of 26, with the right sign in 48 of 62 changes over 0.1 eV. Whether the flat cluster of six is the lower gave the observed wetting in 50 of 59 pairs, and wrongly said 'wets' in 9 and 'does not wet' in 0, while guessing that metals alone are wetted gets 50. No nitride, silica or passivated face was among these. A search of twice the effort from another seed, on 25 random pairs of this sort, ended over 0.1 eV lower for 8 of 129 structures and as much higher for 1 (by at most 1.2 eV, or 11% of that one's binding against free atoms). It found 6 forms that the first hadn't, and missed 3. With a denser mesh (and a metal one layer thicker) or a wider sheet, the binding per atom of 12 clusters of four against free atoms moved by at most 0.09 eV (2%). Heaped less flat moved by at most 0.11 eV (10% of its mean size), but for one case whose new search missed the lowest heap, by 2.0 eV.", "doubts": ["Some of these results are doubtful; see the notes after them."], "energies_eV": {"heaped less flat, for the whole cluster (positive if flat is lower)": {"r²SCAN+rVV10": 2.45, "RPBE": 2.07, "PBEsol": 2.2}, "binding per atom, against lone adatoms": {"r²SCAN+rVV10": -0.29, "RPBE": -0.31, "PBEsol": -0.27}, "binding of the last atom, against a lone adatom": {"r²SCAN+rVV10": -0.45, "RPBE": -0.49, "PBEsol": -0.42}, "binding per atom, against free atoms": {"r²SCAN+rVV10": 5.15, "RPBE": 4.21, "PBEsol": 5.14}, "binding against two clusters, of 3 and 2 atoms": {"r²SCAN+rVV10": -0.66, "RPBE": -0.72, "PBEsol": -0.6}}, "agreement_on_the_sign": {"heaped less flat, for the whole cluster (positive if flat is lower)": "all 3 methods agree", "binding per atom, against lone adatoms": "all 3 methods agree"}, "structures_in_r²SCAN+rVV10": {"surface_cell_ang": [[11.1, 0.0], [5.55, 9.62]], "flat": {"shape": "planar", "raised_atoms": 0, "distances_between_neighbours_ang": [3.32, 3.48, 3.49, 3.54], "each_atom's_nearest_in_the_slab_ang": ["Pt 2.58, Pt 2.70, Pt 2.73", "Pt 2.59, Pt 2.64, Pt 2.77", "Pt 2.60, Pt 2.70, Pt 2.71", "Pt 2.61, Pt 2.62, Pt 2.74", "Pt 2.60, Pt 2.68, Pt 2.71"], "heights_over_the_clean_slab's_highest_atom_but_H_ang": [2.22, 2.19, 2.21, 2.18, 2.22], "largest_move_of_a_slab_atom_but_H_ang": 0.17, "bader_charge_e": 3.47, "atoms'_Hirshfeld_moments_muB": [0.0, 0.0, 0.0, 0.0, 0.0], "moment_of_the_cell_muB": 0.0, "work_function_eV": 4.53, "binding_within_the_cluster_lifted_off_and_frozen_eV": 6.45, "binding_of_that_frozen_cluster_to_the_slab_eV": 19.31, "distance_to_its_periodic_image_ang": 5.1, "atoms_from_its_middle_ang": ["Sn -0.88 3.37 0.01", "Sn -2.32 0.39 -0.01", "Sn 2.14 1.60 0.01", "Sn -1.05 -3.48 -0.02", "Sn 2.11 -1.88 0.01"], "nearest_slab_atoms_ang": ["Pt -0.82 4.75 -2.16", "Pt -3.67 -0.15 -2.15", "Pt 3.39 2.29 -2.16", "Pt 3.39 -2.55 -2.15", "Pt -0.82 -4.98 -2.14", "Pt -2.28 -2.51 -2.12", "Pt -0.82 -0.13 -2.11", "Pt 0.54 -2.55 -2.06", "Pt 0.56 2.31 -2.06", "Pt -2.26 2.28 -2.04", "Pt 1.95 -0.13 -2.06"]}, "heaped": {"shape": "three-dimensional", "raised_atoms": 1, "distances_between_neighbours_ang": [2.91, 3.01, 3.01, 3.35, 3.37, 3.51], "each_atom's_nearest_in_the_slab_ang": ["Pt 2.58, Pt 2.60, Pt 2.78", "Pt 2.57, Pt 2.69, Pt 2.71", "Pt 2.54, Pt 2.67, Pt 2.72", "Pt 4.30", "Pt 2.59, Pt 2.63, Pt 2.77"], "heights_over_the_clean_slab's_highest_atom_but_H_ang": [2.13, 2.17, 2.13, 4.21, 2.19], "largest_move_of_a_slab_atom_but_H_ang": 0.2, "bader_charge_e": 2.73, "atoms'_Hirshfeld_moments_muB": [0.0, 0.0, 0.0, 0.0, 0.0], "moment_of_the_cell_muB": 0.0, "work_function_eV": 4.31, "binding_within_the_cluster_lifted_off_and_frozen_eV": 8.93, "binding_of_that_frozen_cluster_to_the_slab_eV": 14.38, "distance_to_its_periodic_image_ang": 5.7, "atoms_from_its_middle_ang": ["Sn 2.58 1.79 -0.44", "Sn -1.50 0.91 -0.39", "Sn 1.24 -1.28 -0.44", "Sn 0.71 0.68 1.64", "Sn -3.03 -2.10 -0.38"], "nearest_slab_atoms_ang": ["Pt 1.19 -2.70 -2.55", "Pt -1.62 2.33 -2.53", "Pt 4.04 2.27 -2.50", "Pt -4.43 -2.61 -2.50", "Pt 1.12 2.29 -2.53", "Pt -1.56 -2.64 -2.49", "Pt 2.63 -0.15 -2.42", "Pt -0.18 -0.18 -2.47", "Pt -3.01 -0.17 -2.37"]}}, "lone_adatom": {"binding_against_the_free_atom_eV": {"r²SCAN+rVV10": 5.44, "RPBE": 4.51, "PBEsol": 5.41}, "in_r²SCAN+rVV10": {"each_atom's_nearest_in_the_slab_ang": ["Pt 2.64, Pt 2.64, Pt 2.64"], "heights_over_the_clean_slab's_highest_atom_but_H_ang": [2.13], "largest_move_of_a_slab_atom_but_H_ang": 0.1, "bader_charge_e": 0.83, "atoms'_Hirshfeld_moments_muB": [0.0], "moment_of_the_cell_muB": 0.0, "work_function_eV": 5.31}}, "free_atom's_unpaired_electrons": {"r²SCAN+rVV10": 2.0, "RPBE": 2.0, "PBEsol": 2.0}, "clean_slab_in_r²SCAN+rVV10": {"work_function_eV": 5.83}, "other_runs": "Those of the lone adatom, the clean slab and the other references are in this pair's record of two atoms, and each smaller cluster's in its own.", "notes_on_the_results": {"doubts": ["The program questioned the state or energy of the lone adatom in r²SCAN+rVV10 (unconfirmed_nonmagnetic_state), the flat cluster of 4 in r²SCAN+rVV10 (unconfirmed_nonmagnetic_state), the heaped cluster of 4 in r²SCAN+rVV10 (unconfirmed_nonmagnetic_state), the flat cluster in r²SCAN+rVV10 (unconfirmed_nonmagnetic_state), the heaped cluster in r²SCAN+rVV10 (unconfirmed_nonmagnetic_state), the clean slab in r²SCAN+rVV10 (unconfirmed_nonmagnetic_state) and the free atom in PBEsol (fractionally_occupied_shell)."]}, "run_times": ["search for a cluster's structures on the learned potential PET-MAD-S v1.6.0 (69 atoms): 351 s on 8 vCPUs (Intel Xeon).", "search for a cluster's structures on the learned potential PET-OMat-S v1.0.0 (69 atoms): 320 s on 8 vCPUs (AMD EPYC).", "r²SCAN+rVV10 points of a first look at a cluster (first steps chosen on PET-MAD-S v1.6.0, corrected to them), in the DFT code, 10 runs (69 atoms): 17 to 20 s each on one H100.", "r²SCAN+rVV10 points of a first look at a cluster (first steps chosen on PET-OMat-S v1.0.0, corrected to them), in the DFT code, 2 runs (69 atoms): 16 to 24 s each on one H100.", "r²SCAN+rVV10 points that relax a cluster (first steps chosen on PET-MAD-S v1.6.0, corrected to them), in the DFT code (69 atoms): 35 s on one H100.", "r²SCAN+rVV10 points that relax a cluster, with the search for lower states (first steps chosen on PET-MAD-S v1.6.0, corrected to them), in the DFT code, 6 runs (69 atoms): 75 to 120 s each on one H100.", "RPBE points that relax a cluster, with the search for lower states (first steps chosen on PET-MAD-S v1.6.0, corrected to them), in the DFT code, 2 runs (69 atoms): 26 to 29 s each on one H100.", "PBEsol points that relax a cluster, with the search for lower states (first steps chosen on PET-MAD-S v1.6.0, corrected to them), in the DFT code, 2 runs (69 atoms): 28 to 31 s each on one H100.", "r²SCAN+rVV10 single points of a cluster lifted off its slab, with the search for lower states, in the DFT code, 2 runs (5 atoms): 14 to 18 s each on one H100."]}